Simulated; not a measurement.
{"formula": "Na3DyI6", "space_group": "C2", "property": "Bader charges", "method": {"name": "r²SCAN+rVV10, with Bader's analysis of the density", "program": "our DFT code", "known_error": "In our tests on ten compounds of lanthanides with 4f in the core, our DFT code's charge on the lanthanide was 0.03 to 0.08 e higher than VASP's, and no other element's differed by more."}, "notes": ["A Bader charge is not an oxidation state: in a salt it's usually smaller, and in an alloy it also counts how the atoms share the space.", "Our own script averages the atoms' charges, and gives any maximum of the density on a bond between two like atoms of a non-metal or metalloid to those atoms.", "The values leave out spin–orbit coupling.", "The remaining notes are on the crystal's structure and ground state.", "Dy is calculated as trivalent, with its 4f electrons held in the core, so their moment and levels are left out. Its PAW file is pslibrary's, regenerated with an added f projector that was set by agreement with VASP.", "The gap in r²SCAN+rVV10 is usually too narrow, but the 4f levels that are left out, above all Pr's and Tb's, can really lie inside a wide gap, and make the real one narrower still.", "With spin–orbit coupling a gap in r²SCAN+rVV10 is usually too narrow, so it needn't be nearer the real one than the gap without.", "The ground state's values with spin–orbit coupling are our DFT code's without it, plus the changes that VASP finds in r²SCAN, since our DFT code can't add it with our PAW files that hold 4f electrons in the core."], "caution": "The crystal's structure or ground state is in some doubt; see the notes after the results.", "values": {"mean_charges_e": {"Na": 0.86, "Dy": 1.92, "I": -0.75}, "mean_basin_volumes_Å3": {"Na": 10.0, "Dy": 17.2, "I": 53.6}}, "structure": {"cell": {"a": 7.747, "b": 13.344, "c": 7.688, "beta": 110.06}, "sites": [["Na", "2a", 0, 0, 0], ["Na", "2a", 0, 0.3352, 0], ["Na", "2b", 0, 0.8384, 0.5], ["Dy", "2a", 0, 0.6671, 0], ["I", "4c", 0.2433, 0.8264, 0.247], ["I", "4c", 0.2369, 0.6675, 0.7578], ["I", "4c", 0.2431, 0.5083, 0.2466]], "relaxed_in": "r²SCAN+rVV10", "starting_structure": "a guess, made by putting other elements into another crystal's structure, and relaxing or resizing it with learned potentials"}, "ground_state": {"method": "r²SCAN+rVV10", "program": "our DFT code", "energy_above_hull_meV_per_atom": 9, "magnetic_order_without_4f_moments": "none"}, "notes_on_the_results": {"notes": ["The remaining notes are on the crystal's structure and ground state.", "Learned potentials relaxed some other structures of this formula and put them higher, and DFT didn't calculate them, so one may still be lower.", "The ground state's band edges weren't searched for again with spin–orbit coupling, so its gap with that may be too wide."]}, "run_times": {"this_property": ["Our DFT code, r²SCAN+rVV10 single point with Bader charges (10 atoms, 5×5×5 k-mesh): 11 s on 16 vCPUs (AMD EPYC)."]}}